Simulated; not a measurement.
{"title": "In dissolved in Ti₂AlC", "series": ["Guests in Ti₂AlC, between the sites", "Guests in Ti₂AlC, on the Al site", "Guests in Ti₂AlC, on the C site", "Guests in Ti₂AlC, on the Ti site", "In in conducting carbides, between the sites", "In in conducting carbides, on a metal's site", "In in conducting carbides, on a non-metal's site"], "method": "Plane-wave PAW DFT in our DFT code, in a neutral periodic cell of the ideal crystal, of fixed size, at 0 K, with no zero-point energy or spin–orbit coupling. The learned potential PET-OMat-S 1.0 proposed starting structures, and gives none of the values. r²SCAN relaxed them with quicker settings: a 2×2×2 k-mesh, a smearing of 0.2 eV, coarser grids, larger cores for a host's late metals, and plane waves that fade out around 390 eV. r²SCAN's energies are single points at those structures, on a 6×6×5 mesh (interpolated from a coarser one) with that cutoff at 390 eV and a search for lower electronic and magnetic states, and are extrapolated from a smearing of 0.1 eV to none. PBEsol, RPBE and optB86b-vdW gave single points on the coarse mesh, with spin only where r²SCAN has moments and with those structures stretched to each one's own lattice, and take r²SCAN's correction for the mesh.", "definitions": "A solution energy is that of putting one guest atom in the crystal, and is positive where that costs energy. The guest comes from body-centred tetragonal In. A removed host atom joins its own pure element (hexagonal close-packed Ti; face-centred cubic Al; diamond), so energies for different sites aren't for one equilibrium. A relaxation volume is by how much the defect would swell the crystal at a fixed shape (which the bulk modulus also assumes), from the cell's pressure. The strain energy is roughly what that swelling would take off the solution energy, and hasn't been taken off.", "known_errors": "These solution energies haven't been checked against measurements. In tests, a final mesh 1.6 times as dense moved 9 solution energies by 0.03 eV on average (0.9% of their size, and 0.06 eV at most). Cells of twice the size moved 15 solution energies by 0.05 eV on average (1.4% of their size, and 0.19 eV at most). VASP in our DFT code's place moved 9 solution energies by 0.01 eV on average (0.3% of their size, and 0.03 eV at most).", "host": {"name": "Ti₂AlC", "structure": "layered MAX phase", "space_group": "P6_3/mmc (194)", "r²SCAN lattice constants, Å": [3.055, 3.055, 13.717], "r²SCAN bulk modulus, GPa": 147, "supercell": "128 sites, at least 12.22 Å from their images", "formation energy, eV per atom": {"r²SCAN": -0.83, "PBEsol": -0.77, "RPBE": -0.74, "optB86b-vdW": -0.77}, "r²SCAN mean Bader charges, e": {"Ti": 1.45, "Al": -0.82, "C": -2.07}}, "sites": {"on the Ti site": {"solution energy, eV": {"against pure Ti": {"r²SCAN": 3.35, "PBEsol": 3.36, "RPBE": 3.39, "optB86b-vdW": 3.35}}, "agreement": "r²SCAN, PBEsol, RPBE and optB86b-vdW put it from 3.35 to 3.39 eV, a spread of 1% of r²SCAN's value.", "in r²SCAN": {"guest's nearest atoms' distances, Å": {"C": [2.42, 2.42, 2.42], "Al": [2.85, 2.85, 2.85], "Ti": [3.08, 3.08, 3.09, 3.09, 3.09, 3.09]}, "guest's Bader charge, e": 0.21, "guest's Bader volume, Å³": 19.4, "guest's moment, μB": 0.0, "relaxation volume, Å³": 5.3, "those distances in the perfect crystal, Å": {"C": [2.1, 2.1, 2.1]}, "guest's distance from the site, Å": 0.36, "largest move of a host atom, Å": 0.28, "strain energy of the fixed cell, eV": 0.01, "atoms around the guest (x y z from it, Å)": "C -1.59 -0.91 1.58; C 1.59 -0.91 1.58; C 0.00 1.84 1.57; Al 1.76 1.02 -1.99; Al -1.76 1.02 -1.99; Al 0.00 -2.04 -1.99; Ti -1.54 -2.65 0.37; Ti 1.54 -2.65 0.37; Ti -3.06 0.00 0.37; Ti -1.52 2.66 0.37; Ti 3.07 -0.01 0.37; Ti 1.53 2.66 0.37; Ti 0.00 -1.74 2.64; Ti -1.50 0.87 2.64; Ti 1.51 0.87 2.64"}}, "on the Al site": {"solution energy, eV": {"against pure Al": {"r²SCAN": 0.07, "PBEsol": 0.06, "RPBE": 0.25, "optB86b-vdW": 0.16}}, "agreement": "r²SCAN, PBEsol, RPBE and optB86b-vdW put it from 0.06 to 0.25 eV, a spread of 271% of r²SCAN's value.", "in r²SCAN": {"guest's nearest atoms' distances, Å": {"Ti": [2.91, 2.91, 2.91, 2.91, 2.91, 2.91], "Al": [3.11, 3.11, 3.11, 3.11, 3.11, 3.11]}, "guest's Bader charge, e": -1.07, "guest's Bader volume, Å³": 26.3, "guest's moment, μB": 0.0, "relaxation volume, Å³": 4.7, "those distances in the perfect crystal, Å": {"Ti": [2.89, 2.89, 2.89, 2.89, 2.89, 2.89], "Al": [3.05, 3.05, 3.05, 3.05, 3.05, 3.05]}, "guest's distance from the site, Å": 0.0, "largest move of a host atom, Å": 0.06, "strain energy of the fixed cell, eV": 0.01, "atoms around the guest (x y z from it, Å)": "Ti 1.54 -0.89 -2.30; Ti -1.54 -0.89 2.30; Ti -1.54 -0.89 -2.30; Ti 1.54 -0.89 2.30; Ti 0.00 1.79 2.30; Ti 0.00 1.79 -2.30; Al 3.11 0.00 0.00; Al -3.11 0.00 0.00; Al 1.56 -2.69 0.00; Al -1.56 -2.69 0.00; Al -1.55 2.70 0.00; Al 1.55 2.70 0.00"}}, "on the C site": {"solution energy, eV": {"against pure C": {"r²SCAN": 8.07, "PBEsol": 7.67, "RPBE": 7.72, "optB86b-vdW": 7.63}}, "agreement": "r²SCAN, PBEsol, RPBE and optB86b-vdW put it from 7.63 to 8.07 eV, a spread of 5% of r²SCAN's value.", "in r²SCAN": {"guest's nearest atoms' distances, Å": {"Ti": [2.47, 2.47, 2.47, 2.47, 2.47, 2.47], "C": [3.09, 3.09, 3.09, 3.09, 3.09, 3.09]}, "guest's Bader charge, e": -0.91, "guest's Bader volume, Å³": 21.1, "guest's moment, μB": 0.0, "relaxation volume, Å³": 23.8, "those distances in the perfect crystal, Å": {"Ti": [2.1, 2.1, 2.1, 2.1, 2.1, 2.1]}, "guest's distance from the site, Å": 0.01, "largest move of a host atom, Å": 0.37, "strain energy of the fixed cell, eV": 0.15, "atoms around the guest (x y z from it, Å)": "Ti 0.00 -2.08 -1.33; Ti 1.81 1.04 -1.33; Ti -1.81 1.04 -1.33; Ti 0.00 2.08 1.34; Ti -1.80 -1.04 1.34; Ti 1.80 -1.04 1.34; C -1.54 -2.67 0.00; C 1.54 -2.67 0.00; C -1.54 2.68 0.01; C 1.54 2.68 0.01; C -3.09 0.00 0.01; C 3.09 0.00 0.01"}}, "added, as an interstitial": {"solution energy, eV": {"r²SCAN": 0.81, "PBEsol": 0.85, "RPBE": 1.03, "optB86b-vdW": 0.87}, "agreement": "r²SCAN, PBEsol, RPBE and optB86b-vdW put it from 0.81 to 1.03 eV, a spread of 27% of r²SCAN's value.", "in r²SCAN": {"form": "The guest is on a site of Al, 0.04 Å from its centre. Empty or shared site: Al (3.1 Å from the guest). An atom of Al (3.5 Å from the guest) lies off the sites, 2.38 Å from an atom of Al. An atom of Al (3.8 Å from the guest) lies off the sites, 2.38 Å from an atom of Al.", "guest's nearest atoms' distances, Å": {"Ti": [2.89, 2.89, 2.9, 2.9, 2.92, 2.92], "Al": [3.05, 3.07, 3.07, 3.12, 3.2, 3.47]}, "guest's moment, μB": 0.0, "relaxation volume, Å³": 16.4, "atoms around the guest (x y z from it, Å)": "Ti -1.52 0.86 2.30; Ti -1.52 0.86 -2.30; Ti 0.04 -1.80 2.28; Ti 0.04 -1.80 -2.28; Ti 1.58 0.85 2.31; Ti 1.58 0.85 -2.31; Al 1.57 2.62 0.00; Al -3.07 -0.07 0.00; Al -1.51 2.68 0.00; Al 2.02 -2.38 0.00; Al 3.20 0.07 0.00; Al -0.09 -3.47 0.00", "strain energy of the fixed cell, eV": 0.07}}}, "run_times": ["r²SCAN relaxation of the perfect supercell, in our DFT code (128 atoms): 74 s on 16 vCPUs (AMD EPYC).", "r²SCAN single points at the full cutoff, on the fine mesh with a search for lower electronic states, and on the coarse mesh, in our DFT code (128 atoms): 352 s on 32 vCPUs (AMD EPYC).", "single points in PBEsol, RPBE, optB86b-vdW, in our DFT code (128 atoms): 175 s on 8 vCPUs (AMD EPYC).", "relaxations of a reference crystal or molecule in each functional, in our DFT code, 10 runs (1 to 8 atoms): 4 to 49 s each on 8 vCPUs (AMD EPYC, Intel Xeon).", "a search for single sites' forms with the learned potential PET-OMat-S 1.0, which only proposes structures, 3 runs (128 atoms): 66 to 129 s each on 4 vCPUs (AMD EPYC).", "r²SCAN relaxations of one site, in our DFT code, 3 runs (128 atoms): 109 to 154 s each on 8 vCPUs (AMD EPYC 9755, Intel Xeon 6975P-C).", "r²SCAN single points at the full cutoff, on the fine mesh with a search for lower electronic states, and on the coarse mesh, in our DFT code, 7 runs (128 to 129 atoms): 30 to 59 s each on one H100.", "single points in PBEsol, RPBE, optB86b-vdW, in our DFT code, 4 runs (128 to 129 atoms): 17 to 28 s each on one H100.", "a search for forms and paths with the learned potential PET-OMat-S 1.0, which only proposes structures (129 atoms): 2,957 s on 8 vCPUs (AMD EPYC).", "a stretch of the search for the lowest path, which is many r²SCAN relaxations and elastic bands, in our DFT code (129 atoms): 1,057 s on one H100."]}